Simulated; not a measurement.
{"material": "P-1 HfZrO₄(101) [baddeleyite (-101)] on P2₁/c GeS₂(001)", "family": "junctions of semiconductors and insulators", "design": {"substrate": "GeS2", "film": "HfZrO4", "fit": 1}, "method": "One abrupt interface between two stoichiometric slabs in vacuum, at 0 K, with the film strained to the substrate. Indices are on the axes of each space group's standard setting. Each crystal was relaxed beforehand in r²SCAN+rVV10 in VASP. The learned potential PET-MAD ranked its faces and endings, and with D3 chose the arrangement, and but for magnetic metals and some other magnets set the film's thinning and inner displacements and each slab's far face, which DFT holds as they are. r²SCAN+rVV10 in our DFT code (PAW, 480 eV, dipole correction) relaxed up to 6 Å on each side of the interface, and the same atoms of each slab alone, for up to three pairs of endings. The values are those of the pair with the highest work of separation less the cost of its two cuts, which is the potential's less what the bare slabs gain in DFT. Band edges are those of the unstrained bulk crystals in HSE06, plus any spin–orbit shift from r²SCAN in VASP, lined up by the atoms' potentials in each slab's middle, and followed to the interface along any field there.", "check_against_measurements": {"summary": "The valence offsets were compared with published measurements on 103 pairs, whatever face was measured, and the conduction offsets on 40, many of them derived from measured gaps. They were 0.91 and 0.93 eV off (root mean square). Half of the valence offsets were within 0.38 eV, but 19 missed by over 1 eV, and the worst by 3.9 eV. Sorted afterwards, those with a face that is said to be made neutral by a partly filled plane, or with a warning of a field, did no better than predicting no change, and those with a gap of over 6 eV were about 1.2 eV off. The work and the dipole are unchecked. About a fifth of the library was added after this comparison: most of its magnets, ordered alloys and semimetals, every crystal of over 24 atoms, and those with Pr, Nd or a noble gas.", "properties": {"valence offset": {"bar": "missed, with a mean error in a change of 0.92 eV, against a bar of 0.35 and 1.76 for predicting no change", "least_change_taken_as_resolved": "0.95 eV"}, "conduction offset": {"bar": "missed, with a mean error in a change of 0.70 eV, against a bar of 0.35 and 1.42 for predicting no change", "least_change_taken_as_resolved": "0.95 eV"}}}, "warnings": ["Under this face, HfZrO₄'s ordered cell has planes with unlike shares of Hf and Zr, where a random alloy's are alike. So its bare levels and the values belong to this ordering and ending, and needn't be the alloy's.", "Only those faces of GeS₂ that have small cells were tried, so it may have one of lower energy.", "HfZrO₄ is a small ordered cell, which stands for a crystal whose mixed atoms are usually disordered. Its gap and band edges may differ from a random one's by a few tenths of an eV.", "Nothing tests how far the two crystals would react in time, or whether this interface could be grown. Other faces, endings or oxygen contents can give very different values."], "caution": "Some of these results are doubtful; see the notes after them.", "substrate": {"formula": "GeS2", "space_group": "P2_1/c", "lattice_lengths_A": [6.717, 16.117, 11.461], "face": "(001)", "cells_in_the_ending": 1, "outer_planes_before_relaxing": "S₅, S at 0.5 Å, Ge₄S₂ at 1.3 Å, Ge₄S₂ at 2.2 Å", "on_the_relaxed_bare_face": "each element's outermost atom lies at a depth of 0.0 Å for S and 1.3 Å for Ge", "hse06_gap_eV": 3.46, "r2scan_rvv10_gap_without_spin_orbit_coupling_eV": 2.72, "spin_orbit_coupling_included": true, "bare_ionisation_energy_eV": 7.12, "bare_electron_affinity_eV": 3.67}, "film": {"formula": "HfZrO4", "space_group": "P-1", "lattice_lengths_A": [5.118, 5.194, 5.295], "face": "(101)", "cells_in_the_ending": 1, "outer_planes_before_relaxing": "O, ZrO at 0.7 Å, ZrO at 1.1 Å, O₂ at 1.9 Å (the cut goes through a plane of O₂, and leaves it partly filled, with O)", "on_the_relaxed_bare_face": "each element's outermost atom lies at a depth of 0.0 Å for O, 1.0 Å for Zr and 2.4 Å for Hf", "note": "The lattice lengths are the unstrained crystal's, and the bare levels the strained film's.", "hse06_gap_eV": 5.37, "r2scan_rvv10_gap_without_spin_orbit_coupling_eV": 4.29, "spin_orbit_coupling_included": true, "bare_ionisation_energy_eV": 7.2, "bare_electron_affinity_eV": 1.84}, "fit": "3 cells of HfZrO₄(101) on 1 of GeS₂(001), with [10-1] along [100], in 108.3 Å² and 276 atoms; the film is strained by +3.4% and −0.3% in the plane and −2.1% along its normal", "values": {"valence_offset_eV": -0.45, "conduction_offset_eV": 1.45, "work_of_separation_J_per_m2": 0.34, "shortest_distance_across_A": 1.87, "interface_dipole_eV": -0.37, "alignment": "straddling (type I), with the lower conduction edge in GeS₂ and the higher valence edge in GeS₂"}, "standard_errors": {"work_of_separation_J_per_m2": 0.01, "interface_dipole_eV": 0.02}, "definitions": {"valence_offset_eV": "The film's valence edge less the substrate's.", "conduction_offset_eV": "The film's conduction edge less the substrate's.", "work_of_separation_J_per_m2": "The energy to part the interface into two relaxed slabs, with the film still strained.", "shortest_distance_across_A": "The shortest distance between an atom of the substrate and one of the film.", "interface_dipole_eV": "How far joining raises the film's levels against the substrate's, from where a common vacuum level puts them.", "standard_errors": "Rough allowances for tied endings, a field in a slab, charge in r²SCAN's bands or a semimetal's gap on the k-mesh. They aren't statistical, and leave out the method's own error."}, "search": ["the learned potential PET-MAD, with D3's dispersion, relaxed 64 placings of 2 pairs of endings, and has a work of separation of 0.40 J/m² for this one", "GeS₂ ends, before relaxing and in one cell of its face, in S₅, S at 0.5 Å, Ge₄S₂ at 1.3 Å, Ge₄S₂ at 2.2 Å", "HfZrO₄ ends, before relaxing and in one cell of its face, in O, ZrO at 0.7 Å, ZrO at 1.1 Å, O₂ at 1.9 Å (the cut goes through a plane of O₂, and leaves it partly filled, with O)", "HfZrO₄'s indices are on its ordered cell's axes, and its (101) is the (-101) face of its parent baddeleyite"], "other_endings": ["in the same DFT with HfZrO₄ ending in O, HfO at 0.7 Å, HfO at 1.1 Å, O₂ at 1.9 Å (the cut goes through a plane of O₂, and leaves it partly filled, with O), which ranks 0.01 J/m² behind: valence offset −0.45 eV, conduction offset +1.46 eV, dipole −0.42 eV and work of separation 0.32 J/m², with a bare ionisation energy of 7.15 eV for HfZrO₄ and O–Ge nearest across (its joined cell's furthest atom, of Ge, moved 0.95 Å)", "another pair of endings ties with the first, in this ranking or in the potential's alone, so its values could have come first"], "bonding": "shortest distance across 1.87 Å (O–Ge, the film's atom first); contacts within 1.17 times their covalent radii and 0.7 Å of both atoms' shortest: O–Ge 0.9 per nm² at 1.87 Å, Zr–S 3.7 per nm² at 2.85–3.17 Å", "structure": {"cell_A": [[6.717, 0.0, 0.0], [0.0, 16.117, 0.0], [0.0, 0.0, 56.0]], "symbols": "S S S S S S S Ge S Ge Ge Ge Ge Ge Ge S Ge S S S S S S S S S S S S S S Ge S Ge Ge Ge Ge Ge Ge S Ge S S S S S S S S S S S S S S Ge S Ge Ge Ge Ge Ge Ge S Ge S S S S S S S S S S S S S S Ge S Ge Ge Ge Ge Ge Ge S Ge S S S S S S S O Hf O O Hf O O Zr O O Zr O O Hf O O Hf O O Zr O O Zr O O Hf O O Hf O O Zr O O Zr O O Hf O O Hf O O Zr O O Zr O O Hf O O Hf O O Zr O O Zr O O Hf O O Hf O O Zr O O Zr O O Hf O O Hf O O Zr O O Zr O O Hf O O Hf O O Zr O O Zr O O Hf O O Hf O O Zr O O Zr O O Hf O O Hf O O Zr O O Zr O O Hf O O Hf O O Zr O O Zr O O Hf O O Hf O O Zr O O Zr O O Hf O O Hf O O Zr O O Zr O O Hf O O Hf O O Zr O O Zr O O Hf O O Hf O O Zr O O Zr O", "substrate_atoms": 96, "positions_from_the_learned_potential_A": [[4.19, 5.24, 7.3], [0.81, 5.28, 7.31], [2.17, 1.76, 7.45], [5.54, 8.61, 7.58], [1.5, 14.32, 7.66], [4.84, 12.15, 7.73], [4.79, 15.66, 8.57], [2.59, 16.02, 8.61], [1.43, 10.85, 8.64], [2.5, 5.55, 8.71], [5.95, 10.47, 8.71], [5.85, 4.9, 8.72], [1.46, 12.94, 9.39], [1.34, 2.41, 9.43], [4.8, 13.6, 9.41], [5.87, 2.81, 9.49], [4.72, 7.97, 9.56], [2.52, 7.59, 9.6], [2.47, 4.09, 10.37], [5.81, 6.24, 10.49], [1.76, 0.55, 10.58], [5.15, 9.83, 10.7], [6.5, 13.31, 10.8], [3.11, 13.29, 10.82], [4.13, 2.71, 13.09], [0.73, 2.72, 13.11], [2.06, 6.24, 13.19], [5.47, 15.53, 13.37], [1.42, 9.82, 13.38], [4.75, 11.99, 13.54], [4.7, 8.47, 14.27], [2.5, 8.1, 14.33], [1.36, 13.26, 14.43], [2.43, 2.44, 14.5], [5.88, 13.65, 14.51], [5.77, 3.1, 14.53], [1.38, 11.16, 15.15], [1.26, 5.59, 15.17], [4.72, 10.5, 15.18], [5.79, 5.2, 15.25], [4.64, 0.04, 15.35], [2.45, 0.41, 15.4], [2.4, 3.93, 16.13], [5.72, 1.76, 16.29], [1.68, 7.47, 16.31], [5.08, 14.3, 16.49], [6.42, 10.77, 16.57], [3.02, 10.77, 16.59], [4.04, 5.35, 18.82], [0.64, 5.34, 18.84], [1.98, 1.82, 18.92], [5.38, 8.65, 19.1], [1.33, 14.36, 19.11], [4.66, 12.19, 19.27], [4.61, 15.71, 20.0], [2.42, 16.08, 20.06], [1.27, 10.92, 20.16], [2.34, 5.62, 20.23], [5.8, 10.52, 20.24], [5.68, 4.96, 20.26], [1.29, 13.01, 20.88], [1.18, 2.46, 20.9], [4.63, 13.68, 20.91], [5.7, 2.86, 20.98], [4.56, 8.02, 21.08], [2.36, 7.65, 21.13], [2.31, 4.13, 21.86], [5.64, 6.3, 22.02], [1.59, 0.59, 22.04], [5.0, 9.88, 22.22], [6.33, 13.4, 22.3], [2.93, 13.41, 22.32], [4.1, 2.57, 24.83], [0.84, 2.53, 24.81], [2.06, 6.13, 24.65], [5.17, 15.68, 25.47], [1.3, 9.7, 24.6], [4.48, 12.14, 25.02], [4.58, 8.5, 25.63], [2.42, 8.07, 25.65], [1.13, 13.24, 25.71], [2.47, 2.42, 26.31], [5.69, 13.68, 26.13], [5.84, 3.08, 26.09], [1.12, 11.12, 26.29], [1.22, 5.58, 26.64], [4.54, 10.54, 26.52], [5.76, 5.21, 26.64], [4.69, 0.02, 27.77], [2.43, 0.54, 27.56], [2.4, 4.07, 27.79], [5.93, 1.94, 27.98], [1.54, 7.52, 27.69], [5.16, 13.97, 28.28], [6.3, 10.64, 27.8], [2.71, 10.72, 27.81], [1.83, 4.0, 48.7], [3.59, 3.7, 47.79], [5.46, 2.61, 48.12], [5.15, 5.11, 47.84], [0.16, 3.92, 47.63], [2.83, 4.41, 46.16], [3.32, 1.8, 47.1], [5.36, 1.32, 46.39], [0.6, 2.44, 46.24], [0.28, 5.26, 46.05], [2.15, 6.36, 45.67], [4.19, 6.03, 44.86], [5.17, 3.2, 45.24], [0.37, 3.66, 44.36], [2.32, 2.59, 44.25], [1.82, 5.17, 43.91], [3.83, 4.16, 43.99], [5.79, 4.71, 43.22], [0.17, 2.03, 43.14], [2.12, 1.43, 42.45], [4.1, 2.5, 42.32], [3.6, 5.26, 42.08], [5.58, 6.33, 41.95], [0.81, 5.73, 41.25], [1.91, 3.04, 41.17], [3.87, 3.66, 40.52], [5.85, 2.61, 40.39], [5.35, 5.16, 40.13], [0.61, 4.11, 39.99], [2.57, 4.73, 39.34], [3.67, 2.04, 39.26], [5.62, 1.44, 38.56], [0.87, 2.51, 38.44], [0.38, 5.28, 38.19], [2.36, 6.34, 38.07], [4.31, 5.75, 37.37], [5.4, 3.05, 37.29], [0.65, 3.67, 36.64], [2.63, 2.62, 36.5], [2.12, 5.18, 36.25], [4.1, 4.13, 36.11], [6.06, 4.74, 35.45], [0.44, 2.05, 35.37], [2.38, 1.45, 34.64], [4.36, 2.52, 34.52], [3.9, 5.28, 34.28], [5.88, 6.35, 34.18], [1.09, 5.74, 33.45], [2.2, 3.04, 33.31], [4.15, 3.68, 32.72], [6.08, 2.63, 32.56], [5.64, 5.18, 32.27], [0.92, 4.11, 32.03], [2.89, 4.8, 31.51], [3.96, 2.22, 31.25], [5.97, 1.36, 30.84], [1.08, 2.47, 30.66], [0.7, 5.38, 30.38], [2.66, 6.47, 30.39], [4.51, 6.42, 29.5], [1.83, 14.74, 48.7], [3.59, 14.45, 47.79], [5.46, 13.35, 48.12], [5.15, 15.86, 47.84], [0.16, 14.67, 47.63], [2.83, 15.16, 46.16], [3.32, 12.54, 47.1], [5.36, 12.07, 46.39], [0.6, 13.19, 46.24], [0.28, 16.01, 46.05], [2.15, 0.99, 45.67], [4.19, 0.66, 44.86], [5.17, 13.95, 45.24], [0.37, 14.4, 44.36], [2.32, 13.34, 44.25], [1.82, 15.91, 43.91], [3.83, 14.9, 43.99], [5.79, 15.46, 43.22], [0.17, 12.77, 43.14], [2.12, 12.18, 42.45], [4.1, 13.24, 42.32], [3.6, 16.01, 42.08], [5.58, 0.96, 41.95], [0.81, 0.36, 41.25], [1.91, 13.79, 41.17], [3.87, 14.4, 40.52], [5.85, 13.36, 40.39], [5.35, 15.91, 40.13], [0.61, 14.86, 39.99], [2.57, 15.47, 39.34], [3.67, 12.78, 39.26], [5.62, 12.19, 38.56], [0.87, 13.25, 38.44], [0.38, 16.02, 38.19], [2.36, 0.97, 38.07], [4.31, 0.37, 37.37], [5.4, 13.8, 37.29], [0.65, 14.42, 36.64], [2.63, 13.37, 36.5], [2.12, 15.92, 36.25], [4.1, 14.87, 36.11], [6.06, 15.49, 35.45], [0.44, 12.8, 35.37], [2.38, 12.2, 34.66], [4.37, 13.28, 34.55], [3.9, 16.05, 34.31], [5.89, 0.98, 34.18], [1.07, 0.38, 33.48], [2.18, 13.84, 33.4], [4.15, 14.45, 32.78], [6.1, 13.4, 32.61], [5.63, 15.97, 32.29], [0.91, 14.8, 32.07], [2.86, 15.6, 31.63], [3.91, 12.95, 31.47], [5.96, 12.09, 30.85], [1.13, 13.25, 30.66], [0.69, 16.08, 30.4], [2.57, 0.98, 30.35], [4.48, 0.34, 29.61], [1.83, 9.37, 48.7], [3.59, 9.08, 47.79], [5.46, 7.98, 48.12], [5.15, 10.49, 47.84], [0.16, 9.3, 47.63], [2.83, 9.79, 46.16], [3.32, 7.17, 47.1], [5.36, 6.7, 46.39], [0.6, 7.82, 46.24], [0.28, 10.63, 46.05], [2.15, 11.73, 45.67], [4.19, 11.41, 44.86], [5.17, 8.57, 45.24], [0.37, 9.03, 44.36], [2.32, 7.96, 44.25], [1.82, 10.54, 43.91], [3.83, 9.53, 43.99], [5.79, 10.09, 43.22], [0.17, 7.4, 43.14], [2.12, 6.8, 42.45], [4.1, 7.87, 42.32], [3.6, 10.63, 42.08], [5.58, 11.7, 41.95], [0.81, 11.11, 41.25], [1.91, 8.41, 41.17], [3.87, 9.03, 40.52], [5.85, 7.98, 40.39], [5.35, 10.54, 40.13], [0.61, 9.49, 39.99], [2.57, 10.1, 39.34], [3.67, 7.41, 39.26], [5.62, 6.82, 38.56], [0.87, 7.88, 38.44], [0.38, 10.65, 38.19], [2.36, 11.72, 38.07], [4.31, 11.12, 37.37], [5.4, 8.43, 37.29], [0.65, 9.04, 36.64], [2.63, 8.0, 36.5], [2.12, 10.55, 36.25], [4.1, 9.5, 36.11], [6.06, 10.11, 35.45], [0.44, 7.43, 35.37], [2.39, 6.83, 34.65], [4.38, 7.88, 34.59], [3.9, 10.68, 34.32], [5.88, 11.73, 34.19], [1.09, 11.15, 33.48], [2.16, 8.51, 33.49], [4.16, 9.07, 32.83], [6.08, 8.02, 32.6], [5.64, 10.58, 32.34], [0.9, 9.46, 32.13], [2.89, 10.14, 31.64], [3.84, 7.43, 31.68], [5.94, 6.72, 30.84], [1.08, 7.89, 30.71], [0.74, 10.73, 30.49], [2.67, 11.72, 30.43], [4.54, 11.29, 29.72]], "relaxed_positions_A": [[4.19, 5.24, 7.3], [0.81, 5.28, 7.31], [2.17, 1.76, 7.45], [5.54, 8.61, 7.58], [1.5, 14.32, 7.66], [4.84, 12.15, 7.73], [4.79, 15.66, 8.57], [2.59, 16.02, 8.61], [1.43, 10.85, 8.64], [2.5, 5.55, 8.71], [5.95, 10.47, 8.71], [5.85, 4.9, 8.72], [1.46, 12.94, 9.39], [1.34, 2.41, 9.43], [4.8, 13.6, 9.41], [5.87, 2.81, 9.49], [4.72, 7.97, 9.56], [2.52, 7.59, 9.6], [2.47, 4.09, 10.37], [5.81, 6.24, 10.49], [1.76, 0.55, 10.58], [5.15, 9.83, 10.7], [6.5, 13.31, 10.8], [3.11, 13.29, 10.82], [4.13, 2.71, 13.09], [0.73, 2.72, 13.11], [2.06, 6.24, 13.19], [5.47, 15.53, 13.37], [1.42, 9.82, 13.38], [4.75, 11.99, 13.54], [4.7, 8.47, 14.27], [2.5, 8.1, 14.33], [1.36, 13.26, 14.43], [2.43, 2.44, 14.5], [5.88, 13.65, 14.51], [5.77, 3.1, 14.53], [1.38, 11.16, 15.15], [1.26, 5.59, 15.17], [4.72, 10.5, 15.18], [5.79, 5.2, 15.25], [4.64, 0.04, 15.35], [2.45, 0.41, 15.4], [2.4, 3.93, 16.13], [5.72, 1.76, 16.29], [1.68, 7.47, 16.31], [5.08, 14.3, 16.49], [6.42, 10.77, 16.57], [3.02, 10.77, 16.59], [4.04, 5.35, 18.82], [0.64, 5.34, 18.84], [1.98, 1.82, 18.92], [5.38, 8.65, 19.1], [1.33, 14.36, 19.11], [4.66, 12.19, 19.27], [4.61, 15.71, 20.0], [2.42, 16.08, 20.06], [1.27, 10.92, 20.16], [2.34, 5.62, 20.23], [5.8, 10.52, 20.24], [5.68, 4.96, 20.26], [1.29, 13.01, 20.88], [1.18, 2.46, 20.9], [4.63, 13.68, 20.91], [5.7, 2.86, 20.98], [4.56, 8.02, 21.08], [2.36, 7.65, 21.13], [2.31, 4.13, 21.86], [5.64, 6.3, 22.02], [1.59, 0.59, 22.04], [5.0, 9.88, 22.22], [6.33, 13.4, 22.3], [2.93, 13.41, 22.32], [4.1, 2.56, 24.79], [0.84, 2.56, 24.75], [2.08, 6.12, 24.63], [5.19, 15.68, 25.43], [1.29, 9.69, 24.57], [4.48, 12.15, 25.01], [4.57, 8.51, 25.61], [2.41, 8.06, 25.64], [1.13, 13.23, 25.7], [2.45, 2.41, 26.27], [5.69, 13.69, 26.13], [5.83, 3.08, 26.05], [1.12, 11.1, 26.29], [1.21, 5.58, 26.61], [4.53, 10.55, 26.51], [5.75, 5.22, 26.57], [4.7, 0.04, 27.75], [2.43, 0.54, 27.52], [2.36, 4.05, 27.76], [5.92, 1.98, 27.95], [1.52, 7.52, 27.66], [5.16, 14.01, 28.28], [6.29, 10.66, 27.8], [2.71, 10.67, 27.8], [1.83, 3.99, 48.7], [3.6, 3.7, 47.79], [5.47, 2.6, 48.11], [5.16, 5.11, 47.84], [0.17, 3.92, 47.63], [2.84, 4.41, 46.16], [3.33, 1.79, 47.1], [5.36, 1.32, 46.39], [0.61, 2.44, 46.24], [0.28, 5.26, 46.04], [2.15, 6.36, 45.67], [4.19, 6.03, 44.86], [5.18, 3.2, 45.24], [0.37, 3.65, 44.36], [2.32, 2.59, 44.25], [1.83, 5.16, 43.91], [3.83, 4.15, 43.99], [5.8, 4.71, 43.22], [0.18, 2.02, 43.14], [2.13, 1.43, 42.44], [4.1, 2.49, 42.32], [3.61, 5.26, 42.07], [5.58, 6.32, 41.95], [0.82, 5.73, 41.25], [1.92, 3.04, 41.17], [3.88, 3.65, 40.52], [5.85, 2.61, 40.38], [5.35, 5.16, 40.13], [0.61, 4.11, 39.99], [2.57, 4.72, 39.34], [3.67, 2.04, 39.26], [5.62, 1.44, 38.56], [0.88, 2.5, 38.44], [0.39, 5.27, 38.19], [2.36, 6.34, 38.07], [4.31, 5.74, 37.37], [5.41, 3.05, 37.28], [0.66, 3.67, 36.63], [2.63, 2.62, 36.5], [2.13, 5.17, 36.24], [4.11, 4.12, 36.11], [6.07, 4.74, 35.45], [0.45, 2.05, 35.37], [2.39, 1.45, 34.64], [4.36, 2.52, 34.53], [3.9, 5.27, 34.28], [5.89, 6.35, 34.18], [1.1, 5.75, 33.43], [2.19, 3.05, 33.32], [4.14, 3.68, 32.73], [6.08, 2.63, 32.57], [5.64, 5.17, 32.27], [0.92, 4.1, 32.04], [2.89, 4.76, 31.5], [3.95, 2.19, 31.28], [5.97, 1.35, 30.85], [1.07, 2.47, 30.66], [0.71, 5.39, 30.38], [2.66, 6.48, 30.42], [4.49, 6.45, 29.5], [1.83, 14.74, 48.7], [3.6, 14.44, 47.79], [5.47, 13.35, 48.11], [5.16, 15.85, 47.84], [0.17, 14.66, 47.63], [2.84, 15.15, 46.16], [3.33, 12.54, 47.1], [5.36, 12.06, 46.39], [0.61, 13.18, 46.24], [0.28, 16.0, 46.04], [2.15, 0.98, 45.67], [4.19, 0.66, 44.86], [5.18, 13.94, 45.24], [0.37, 14.4, 44.36], [2.32, 13.33, 44.25], [1.83, 15.91, 43.91], [3.83, 14.9, 43.99], [5.8, 15.45, 43.22], [0.18, 12.77, 43.14], [2.13, 12.17, 42.44], [4.1, 13.24, 42.32], [3.61, 16.0, 42.07], [5.58, 0.95, 41.95], [0.82, 0.36, 41.25], [1.92, 13.78, 41.17], [3.88, 14.4, 40.52], [5.85, 13.35, 40.38], [5.35, 15.9, 40.13], [0.61, 14.85, 39.99], [2.57, 15.47, 39.34], [3.67, 12.78, 39.26], [5.62, 12.18, 38.56], [0.88, 13.25, 38.44], [0.39, 16.02, 38.19], [2.36, 0.97, 38.07], [4.31, 0.37, 37.37], [5.41, 13.79, 37.28], [0.66, 14.41, 36.63], [2.63, 13.36, 36.5], [2.13, 15.92, 36.24], [4.11, 14.87, 36.11], [6.07, 15.48, 35.45], [0.45, 12.79, 35.37], [2.39, 12.2, 34.66], [4.38, 13.27, 34.56], [3.9, 16.05, 34.31], [5.89, 0.98, 34.19], [1.08, 0.39, 33.46], [2.18, 13.85, 33.42], [4.16, 14.45, 32.79], [6.1, 13.4, 32.62], [5.63, 15.96, 32.3], [0.91, 14.8, 32.08], [2.88, 15.58, 31.61], [3.91, 12.91, 31.52], [5.97, 12.08, 30.86], [1.12, 13.24, 30.67], [0.7, 16.08, 30.41], [2.57, 0.98, 30.36], [4.49, 0.38, 29.58], [1.83, 9.36, 48.7], [3.6, 9.07, 47.79], [5.47, 7.98, 48.11], [5.16, 10.48, 47.84], [0.17, 9.29, 47.63], [2.84, 9.78, 46.16], [3.33, 7.17, 47.1], [5.36, 6.69, 46.39], [0.61, 7.81, 46.24], [0.28, 10.63, 46.04], [2.15, 11.73, 45.67], [4.19, 11.4, 44.86], [5.18, 8.57, 45.24], [0.37, 9.02, 44.36], [2.32, 7.96, 44.25], [1.83, 10.53, 43.91], [3.83, 9.52, 43.99], [5.8, 10.08, 43.22], [0.18, 7.39, 43.14], [2.13, 6.8, 42.44], [4.1, 7.86, 42.32], [3.61, 10.63, 42.07], [5.58, 11.7, 41.95], [0.82, 11.1, 41.25], [1.92, 8.41, 41.17], [3.88, 9.03, 40.52], [5.85, 7.98, 40.38], [5.35, 10.53, 40.13], [0.61, 9.48, 39.99], [2.57, 10.1, 39.34], [3.67, 7.41, 39.26], [5.62, 6.81, 38.56], [0.88, 7.88, 38.44], [0.39, 10.64, 38.19], [2.36, 11.71, 38.07], [4.31, 11.11, 37.37], [5.41, 8.42, 37.28], [0.66, 9.04, 36.63], [2.63, 7.99, 36.5], [2.13, 10.54, 36.24], [4.11, 9.49, 36.11], [6.07, 10.11, 35.45], [0.45, 7.42, 35.37], [2.4, 6.82, 34.65], [4.39, 7.88, 34.6], [3.9, 10.67, 34.31], [5.89, 11.73, 34.19], [1.11, 11.16, 33.46], [2.17, 8.52, 33.5], [4.16, 9.06, 32.84], [6.09, 8.02, 32.61], [5.64, 10.57, 32.35], [0.91, 9.45, 32.14], [2.91, 10.1, 31.61], [3.85, 7.38, 31.74], [5.93, 6.72, 30.84], [1.09, 7.89, 30.71], [0.75, 10.73, 30.5], [2.68, 11.72, 30.45], [4.54, 11.33, 29.71]], "largest_force_eV_per_A": 0.056}, "notes_on_the_results": {"warnings": ["HfZrO₄'s bare levels, and so the dipole, are those of its partly filled plane, and may be far from a real surface's. So may the line-up, where the crystals hardly bond."]}, "run_times": ["structure search with the learned potential PET-MAD and D3 (276 atoms): 829 s on 16 vCPUs (Intel Xeon).", "r²SCAN+rVV10 potentials and edges of a bulk crystal in our DFT code, 2 runs (12 to 48 atoms): 6 to 17 s each on 16 vCPUs (AMD EPYC).", "HSE06 band edges of a bulk crystal in our DFT code (48 atoms): 70 s on 60 vCPUs (Intel Xeon).", "HSE06 band edges of a bulk crystal in our DFT code (12 atoms): 9 s on 16 vCPUs (AMD EPYC).", "r²SCAN+rVV10 relaxation of a slab in our DFT code, 2 runs (276 atoms): 830 to 893 s each on 60 vCPUs (AMD EPYC, Intel Xeon).", "r²SCAN+rVV10 single point of a slab in our DFT code, 2 runs (276 atoms): 248 to 527 s each on 60 vCPUs (AMD EPYC, Intel Xeon).", "r²SCAN+rVV10 relaxation of a slab in our DFT code, 3 runs (96 to 180 atoms): 170 to 608 s each on 16 vCPUs (Intel Xeon).", "r²SCAN+rVV10 single point of a slab in our DFT code, 3 runs (96 to 180 atoms): 67 to 181 s each on 16 vCPUs (Intel Xeon)."]}